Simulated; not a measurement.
{"title": "Ordered monolayers of R–NH₂ (R = octyl) on bare α-Al₂O₃(0001)", "method": "Plane-wave PAW DFT in VASP 6.6.1, at 0 K with no vibrations. rev-vdW-DF2 relaxed the structures, and r²SCAN+rVV10, optB88-vdW and BEEF-vdW are single points on those. The three vdW-DFs use VASP's recommended PAW datasets at 500 eV, and r²SCAN+rVV10 harder ones at 600 eV. The single points have real-space projectors, a dipole correction and on a metal a finer mesh of k-points than the relaxations. Smearing is Gaussian, of 0.15 eV on a metal and otherwise 0.03, and energies are extrapolated to none. At each density, rigid molecules with extended chains were packed from random starts, the learned potential PET-MAD-S with D3 relaxed and varied the best of those, and DFT relaxed the lowest few. The free molecule is the lowest of up to four conformers, with its chain extended. A second search on the potential began from the lowest arrangements of the heads and their protons that it had found with ethyl tails. Where a layer seemed to lie too high it had a further start, which was built from a like layer with another tail or on a like face, or came from a longer search on the potential.", "known_errors": "This kind of calculation missed our marks against measured monolayers, each of which was compared at its measured density, or else at the one with the lowest energy per molecule. For 33 layers the change of work function was off by 0.5 to 0.6 eV (69 to 87%, by the functional), mostly too negative, which is about as poor as guessing one value. Only 8 of those were measured from a clean face, and there rev-vdW-DF2 was off by 0.4 eV (56%). The tilts of 22 were off by 23° (109%), mostly too large. The thicknesses of 13 were off by 18%, and the densities of 18 by 19%, both mostly too small. The energies are unchecked. A second, harder search of 55 random layers found a packing over 0.1 eV lower for 3 of them, by up to 0.3 eV (16%). It moved their changes of work function, which depend strongly on the packing, by about 0.14 eV (12%) on average, and by up to 1.6 eV. Finer k-points moved 16 layers' energies by at most 0.02 eV (0.3% on average). The layer is a perfect crystal with at most three molecules in its cell, on a flat face. So small a cell can space the heads unevenly, which overstates a layer's crowding. A real layer has disordered chains, domains and pinholes, and may rebuild the face, as thiolates do on Cu, Ag and Au by binding adatoms. The search started from the stated form of the head, with acidic protons free to move, so another form may be lower. No barrier to forming the layer, or to its falling apart, was calculated. The energies leave out the entropy that a gas loses on binding, and any solvent, so they don't by themselves say which density forms. ", "face": {"name": "bare α-Al₂O₃(0001)", "made": "The slab was cut from the bulk crystal, with 4 Al–O₃–Al layers, of which the lowest is held. Its back is bare and relaxed. It keeps the lattice constants of r²SCAN+rVV10, and was relaxed again in each layer's own cell."}, "molecule": {"formula": "C₈H₁₉N", "smiles": "NCCCCCCCC", "R": "octyl"}, "equation": "R–NH₂ → RNH₂*", "notation": "* marks what is on the face, and a negative energy is downhill from the clean face and the gas. A tilt is from the face's normal, and the thickness runs from the clean face's highest atom to each molecule's highest, both other than H, and is averaged over the cell's molecules. The change of work function is that of the vacuum level over the face, against that under the slab. It leaves out band bending.", "layers": [{"molecules_per_nm²": 5.11, "area_per_molecule_Å²": 19.6, "molecules_in_the_cell": 1, "k_points": "4×4", "energy_of_the_equation_per_molecule_eV": {"rev-vdW-DF2": -2.03, "r²SCAN+rVV10": -2.14, "optB88-vdW": -2.39, "BEEF-vdW": -1.61}, "energy_per_area_in_rev-vdW-DF2_eV_per_nm²": -10.4, "change_of_work_function_eV": {"rev-vdW-DF2": -3.73, "r²SCAN+rVV10": -3.77, "optB88-vdW": -3.75, "BEEF-vdW": -3.76}, "tilt_of_each_tail_degrees": [31], "thickness_Å": 10.7, "gauche_bonds_within_the_cell's_tails": 0, "each_molecule's_bonds_to_the_face_Å": ["N–Al 2.03"], "packings_relaxed_with_the_potential": 198, "DFT's_other_packings_above_it_eV_per_molecule": [0.0, 0.07]}, {"molecules_per_nm²": 3.41, "area_per_molecule_Å²": 29.3, "molecules_in_the_cell": 2, "k_points": "2×4", "energy_of_the_equation_per_molecule_eV": {"rev-vdW-DF2": -2.31, "r²SCAN+rVV10": -2.42, "optB88-vdW": -2.63, "BEEF-vdW": -1.98}, "energy_per_area_in_rev-vdW-DF2_eV_per_nm²": -7.9, "change_of_work_function_eV": {"rev-vdW-DF2": -2.17, "r²SCAN+rVV10": -2.16, "optB88-vdW": -2.18, "BEEF-vdW": -2.18}, "tilt_of_each_tail_degrees": [54, 53], "thickness_Å": 8.0, "gauche_bonds_within_the_cell's_tails": 0, "each_molecule's_bonds_to_the_face_Å": ["N–Al 2.00", "N–Al 2.03"], "packings_relaxed_with_the_potential": 236, "DFT's_other_packings_above_it_eV_per_molecule": [0.04, 0.08, 0.12]}, {"molecules_per_nm²": 2.56, "area_per_molecule_Å²": 39.1, "molecules_in_the_cell": 1, "k_points": "2×4", "energy_of_the_equation_per_molecule_eV": {"rev-vdW-DF2": -2.4, "r²SCAN+rVV10": -2.55, "optB88-vdW": -2.72, "BEEF-vdW": -2.09}, "energy_per_area_in_rev-vdW-DF2_eV_per_nm²": -6.1, "change_of_work_function_eV": {"rev-vdW-DF2": -1.83, "r²SCAN+rVV10": -1.81, "optB88-vdW": -1.84, "BEEF-vdW": -1.83}, "tilt_of_each_tail_degrees": [63], "thickness_Å": 6.6, "gauche_bonds_within_the_cell's_tails": 0, "each_molecule's_bonds_to_the_face_Å": ["N–Al 1.98"], "packings_relaxed_with_the_potential": 240, "DFT's_other_packings_above_it_eV_per_molecule": [0.01, 0.03]}], "between_the_densities": {"molecules_per_nm²_with_the_lowest_energy_per_molecule": {"rev-vdW-DF2": 2.56, "r²SCAN+rVV10": 2.56, "optB88-vdW": 2.56, "BEEF-vdW": 2.56}, "one_density_is_within_0.05_eV_of_the_lowest_in_every_method": true, "energy_of_each_added_molecule_eV": {"from 2.56 to 3.41 per nm²": {"rev-vdW-DF2": -2.0, "r²SCAN+rVV10": -2.1, "optB88-vdW": -2.4, "BEEF-vdW": -1.6}, "from 3.41 to 5.11 per nm²": {"rev-vdW-DF2": -1.5, "r²SCAN+rVV10": -1.6, "optB88-vdW": -1.9, "BEEF-vdW": -0.9}}, "note": "An added molecule's energy is a small difference between two layers, which magnifies their errors several times."}, "structure_of_one_layer": {"molecules_per_nm²": 5.11, "cell_Å": [[4.491, -1.556, 0.0], [-0.898, 4.668, 0.0], [0.0, 0.0, 36.0]], "atoms_Å": ["Al 0.00 0.00 1.00 held", "O 2.92 -0.97 1.14 held", "O 3.87 1.45 1.14 held", "O 1.30 1.07 1.14 held", "Al 0.90 2.59 2.00 held", "Al 2.70 0.52 2.31", "O 0.61 4.04 3.30", "O -0.22 1.62 3.30", "O 2.30 2.12 3.29", "Al 0.00 0.00 4.19", "Al 0.90 2.59 4.63", "O -0.62 3.22 5.51", "O 1.13 0.97 5.51", "O 2.20 3.58 5.51", "Al 2.71 0.52 6.51", "Al 0.01 0.00 6.78", "O 2.51 2.01 7.77", "O 1.54 -0.41 7.65", "O 4.11 -0.04 7.67", "Al 0.91 2.60 8.03", "N 0.31 2.90 9.94", "C 1.00 3.96 10.69", "C 0.38 4.28 12.05", "C 1.15 5.35 12.82", "C 0.58 5.63 14.21", "C 1.35 6.70 14.98", "C 0.80 6.96 16.38", "C 1.58 8.01 17.16", "C 1.06 8.24 18.57", "H 0.18 2.05 10.50", "H -0.63 3.20 9.62", "H 1.03 4.83 10.01", "H 2.05 3.64 10.82", "H -0.67 4.61 11.90", "H 0.34 3.36 12.66", "H 1.17 6.29 12.23", "H 2.21 5.04 12.92", "H -0.48 5.94 14.12", "H 0.57 4.69 14.79", "H 2.41 6.39 15.06", "H 1.35 7.64 14.40", "H 0.80 6.01 16.96", "H -0.26 7.27 16.32", "H 1.57 8.96 16.59", "H 2.65 7.71 17.20", "H 1.11 7.32 19.17", "H 0.00 8.56 18.56", "H 1.64 9.02 19.10"]}, "run_times": ["rev-vdW-DF2 relaxation of a molecule in VASP, with the learned potential PET-MAD-S choosing the steps, 2 runs (28 atoms): 209 to 240 s each on 32 vCPUs (AMD EPYC, Intel Xeon).", "single points of a molecule in VASP, in rev-vdW-DF2, optB88-vdW, BEEF-vdW (28 atoms): 288 s on 32 vCPUs (AMD EPYC).", "single points of a molecule in VASP, in r²SCAN+rVV10 (28 atoms): 267 s on 32 vCPUs (AMD EPYC).", "search over packings with the learned potential PET-MAD-S and D3, 12 runs (30 to 68 atoms): 122 to 381 s each on 16 vCPUs (AMD EPYC, Intel Xeon).", "rev-vdW-DF2 relaxation in VASP, with the learned potential PET-MAD-S choosing the steps, 7 runs (20 to 48 atoms): 302 to 874 s each on 16 vCPUs (AMD EPYC, Intel Xeon).", "single points in VASP, in rev-vdW-DF2, optB88-vdW, BEEF-vdW, 3 runs (20 to 48 atoms): 361 to 807 s each on 16 vCPUs (AMD EPYC).", "single points in VASP, in r²SCAN+rVV10, 6 runs (20 to 116 atoms): 325 to 1,548 s each on 32 vCPUs (AMD EPYC, Intel Xeon).", "single points in VASP, in rev-vdW-DF2, with spin (48 atoms): 280 s on 16 vCPUs (AMD EPYC).", "search over packings with the learned potential PET-MAD-S and D3, 6 runs (80 to 116 atoms): 302 to 559 s each on 32 vCPUs (AMD EPYC, Intel Xeon).", "rev-vdW-DF2 relaxation in VASP, with the learned potential PET-MAD-S choosing the steps, 10 runs (60 to 116 atoms): 502 to 1,305 s each on 32 vCPUs (AMD EPYC, Intel Xeon).", "single points in VASP, in rev-vdW-DF2, optB88-vdW, BEEF-vdW, 3 runs (60 to 116 atoms): 737 to 1,526 s each on 32 vCPUs (AMD EPYC).", "single points in VASP, in rev-vdW-DF2, with spin, 2 runs (68 to 116 atoms): 442 to 723 s each on 32 vCPUs (AMD EPYC, Intel Xeon)."]}